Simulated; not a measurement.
{"formula": "Sr3In2As4", "space_group": "C2/c", "property": "orbital make-up of the electronic states", "method": {"name": "r²SCAN+rVV10, with Löwdin's projections of the states", "program": "our DFT code", "known_error": "In our tests on 61 crystals, our DFT code and VASP agreed within 0.05 eV on a centre and 1 point on a share nine times in ten, but another choice of orbitals often changes a share by 10 to 60% of itself, and typically moves a centre by 0.1 eV, or by 0.3 for an early metal's d and 0.7 for a metal's p."}, "notes": ["Our DFT code projects the states on free atoms' orbitals, made orthogonal by Löwdin's method, and our own script averages over energy, so counts and shares are approximate.", "A shell's centre is the mean energy of the middle 80% of its filled states, over all its element's atoms, and its marks are the means around their 10% and 90% points. Its count includes its share of the bonds, so a formally empty shell has one too.", "Energies are from the valence-band top, and states are counted down to −17 eV. A shell may have gaps between its marks, so its centre is a mean and needn't be a level. Weight in a distant band can pull a mark far out, and the centre too.", "The shares of the highest filled and the lowest empty state are means over any states that are degenerate with them. Those within 0.3 eV can differ, since a flatter band nearby can outweigh that state.", "The rest of the states lies in shells that aren't named, such as most elements' outer s, or in no orbital, as between the atoms. Most metals' empty p shells aren't projected on, so their neighbours' counts and shares take in part of that weight.", "The empty d shell of Sr is projected on for the shares, and not for the counts.", "The d shell of Sr is wide enough to take in part of the neighbours' states, so its weight in the filled states can be too high.", "These states are calculated without spin–orbit coupling, which would split In 5p."], "caution": "The crystal's structure or ground state is in some doubt; see the notes after the results.", "values": {"filled_shells": {"In 5s": {"electrons_per_atom": 1.0, "centre_eV": -6.38, "lower_mark_eV": -11.1, "upper_mark_eV": -4.2}, "In 5p": {"electrons_per_atom": 1.8, "centre_eV": null, "lower_mark_eV": null, "upper_mark_eV": -1.7}, "As 4s": {"electrons_per_atom": 1.6, "centre_eV": -10.3, "lower_mark_eV": -11.2, "upper_mark_eV": -6.9}, "As 4p": {"electrons_per_atom": 4.4, "centre_eV": -2.04, "lower_mark_eV": -4.5, "upper_mark_eV": -0.9}}, "shares_within_0.3_eV_of_the_valence_band_top_percent": {"As 4p": 90, "Sr 4d": 5, "In 5p": 1, "As 4s": 1, "the rest": 3}, "shares_within_0.3_eV_of_the_conduction_band_bottom_percent": {"Sr 4d": 30, "In 5s": 21, "As 4p": 18, "As 4s": 10, "In 5p": 6, "the rest": 16}, "shares_of_the_highest_filled_state_percent": {"As 4p": 96, "Sr 4d": 1, "the rest": 2}, "shares_of_the_lowest_empty_state_percent": {"As 4s": 27, "Sr 4d": 14, "In 5s": 13, "As 4p": 12, "In 5p": 3, "the rest": 31}}, "structure": {"cell": {"a": 13.756, "b": 10.799, "c": 7.013, "beta": 91.74}, "sites": [["Sr", "4e", 0, 0.0987, 0.25], ["Sr", "8f", 0.1221, 0.3731, 0.968], ["In", "8f", 0.2028, 0.1239, 0.592], ["As", "8f", 0.1085, 0.3317, 0.4732], ["As", "8f", 0.1524, 0.0926, 0.9464]], "relaxed_in": "r²SCAN+rVV10", "starting_structure": "a guess, made by putting other elements into another crystal's structure, and relaxing or resizing it with learned potentials"}, "ground_state": {"method": "r²SCAN+rVV10", "program": "our DFT code", "energy_above_hull_meV_per_atom": 22, "magnetic_order": "none"}, "notes_on_the_results": {"notes": ["Part of In 5p lies far down, among the s bands, which pull its lower mark down to −10.4 eV, and can pull its centre too, which comes out at −4.63 eV, so neither is given as a value.", "The remaining notes are on the crystal's structure and ground state.", "The crystal lies 22 meV per atom above another structure of this formula, one built by analogy with a form of Sr₃In₂P₄, in space group Pnnm.", "At its size, the gap in r²SCAN+rVV10 is typically 20 to 40% too narrow, by our tests, and can be under half the real one."]}, "run_times": {"this_property": ["Our DFT code, r²SCAN+rVV10 single point with density of states, 2 runs (18 atoms, 36 k-points, 392-point k-mesh for the density of states): 60 to 67 s each on 16 vCPUs (AMD EPYC).", "Of these, the runs added for the analysis of the shells (methods run: r²SCAN+rVV10) used 16 vCPU-minutes.", "Of these, the runs added for the analysis of the band edges (methods run: r²SCAN+rVV10) used 18 vCPU-minutes.", "A calculation may also rest on runs that weren't added for it."]}}